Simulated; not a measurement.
{"formula": "RaAl2Br8", "space_group": "P2/c", "property": "Bader charges", "method": {"name": "r²SCAN+rVV10, with Bader's analysis of the density", "program": "our DFT code", "known_error": "In our tests on over 100 crystals, our DFT code's and VASP's mean charges of an element differed by 0.01 e in the median, and by about 0.3 e at most, in perchlorates, where our DFT code's match a calculation with all the electrons."}, "notes": ["A Bader charge is not an oxidation state: in a salt it's usually smaller, and in an alloy it also counts how the atoms share the space.", "Our own script averages the atoms' charges, and gives any maximum of the density on a bond between two like atoms of a non-metal or metalloid to those atoms.", "The values leave out spin–orbit coupling.", "The remaining notes are on the crystal's structure and ground state.", "Nearly all the compounds of Ra from which the hull is built are copies of like elements' compounds, so a missing competing phase is likelier than usual.", "The gap of a halide in r²SCAN+rVV10 is typically 25 to 35% too narrow, by our tests."], "caution": "The crystal's structure or ground state is in some doubt; see the notes after the results.", "structure": {"cell": {"a": 8.391, "b": 7.396, "c": 13.069, "beta": 103.9}, "sites": [["Ra", "2e", 0, 0.1422, 0.25], ["Al", "4g", 0.2184, 0.2851, 0.9504], ["Br", "4g", 0.0609, 0.2251, 0.6021], ["Br", "4g", 0.2783, 0.428, 0.4014], ["Br", "4g", 0.3015, 0.2677, 0.1319], ["Br", "4g", 0.3544, 0.0772, 0.8708]], "relaxed_in": "r²SCAN+rVV10", "starting_structure": "a guess, made by putting other elements into another crystal's structure, with its cell estimated from like compounds, by learned potentials and a fit to DFT's volumes"}, "values": {"mean_charges_e": {"Ra": 1.63, "Al": 2.36, "Br": -0.79}, "mean_basin_volumes_Å3": {"Ra": 32.3, "Al": 5.3, "Br": 41.6}}, "ground_state": {"method": "r²SCAN+rVV10", "program": "our DFT code", "energy_above_hull_meV_per_atom": 0, "magnetic_order": "none"}, "notes_on_the_results": {"notes": ["The basins leave out 5% of the cell, where the density is under 0.001 electrons per bohr³.", "The remaining notes are on the crystal's structure and ground state.", "The crystal's relaxation moved far from the starting structure."]}, "run_times": {"this_property": ["Our DFT code, r²SCAN+rVV10 single point with Bader charges (22 atoms, 60 k-points): 30 s on 16 vCPUs (Intel Xeon)."]}}